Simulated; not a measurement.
{"material": "amorphous Si₇₉Al₁₄La₇ oxide", "family": "silicate, aluminate and oxynitride glasses", "design": {"Al": 14, "Mg": 0, "Sr": 0, "La": 7, "Y": 0, "Sc": 0, "Ta": 0, "Ti": 0, "nitrogen": 0}, "nominal_atomic_percent": {"Si": 27.29, "Al": 4.84, "La": 2.42, "O": 65.46}, "method": "One small cell of this glass, which a learned potential quenched from the melt. r²SCAN in the DFT code relaxed the atoms without spin, in a cell whose volume the potential had set, and HSE06 was run on the result. A gap lies between a cell's highest filled and lowest empty levels at Γ, so tail and defect states count. The formation energy is from the elements' crystals and O₂ and N₂ molecules, with no correction. The quench is many orders of magnitude faster than any real melt's, and the glass has no hydrogen or pores, so a deposited film may be denser or lighter. This composition may crystallise or unmix when it is really melted.", "check_against_measurements": "None of these values has been checked against measurements.", "atoms_in_the_cell": {"Al": 4, "La": 2, "O": 53, "Si": 22}, "shows_crystalline_order": false, "formation_energy_ev_per_atom": -2.981, "r2scan_gap_ev": 3.726, "hse06_gap_ev": 5.436, "relaxation": {"converged": true, "steps": 5, "energy_change_ev": -0.095, "largest_force_left_ev_per_angstrom": 0.047}, "structure_from_the_learned_potential": {"cubic_cell_side_angstrom": 10.656, "positions_angstrom": {"Al": [[6.785, 3.55, 7.289], [6.577, 6.997, 5.75], [2.324, 1.097, 9.455], [3.24, 7.444, 8.007]], "La": [[10.207, 2.876, 7.107], [8.229, 9.004, 9.351]], "O": [[7.639, 8.144, 5.106], [3.542, 0.964, 6.124], [0.315, 1.175, 1.662], [8.098, 0.911, 2.927], [1.584, 4.62, 0.836], [1.784, 2.892, 3.182], [7.567, 2.07, 7.787], [8.307, 4.545, 7.13], [3.505, 9.303, 2.421], [5.99, 3.428, 5.772], [5.541, 0.26, 3.014], [1.554, 7.203, 7.8], [0.958, 9.308, 1.669], [9.592, 6.881, 7.942], [4.266, 3.861, 1.214], [1.363, 5.348, 4.342], [4.084, 6.05, 7.425], [3.831, 0.292, 9.215], [8.028, 5.641, 9.514], [6.079, 9.511, 9.191], [1.753, 8.089, 3.894], [2.581, 2.457, 10.44], [3.41, 4.846, 9.619], [9.551, 9.867, 4.468], [8.499, 10.287, 7.544], [7.044, 6.862, 7.396], [3.75, 8.184, 9.496], [4.546, 9.411, 4.848], [9.471, 10.0, 0.266], [0.406, 6.508, 10.079], [9.424, 5.242, 0.988], [0.376, 4.712, 8.022], [5.793, 4.29, 8.482], [4.112, 9.19, 7.303], [1.65, 1.681, 7.858], [1.131, 0.058, 10.054], [1.782, 0.191, 3.636], [8.302, 1.296, 5.547], [10.065, 7.183, 4.474], [6.833, 4.618, 0.954], [5.864, 8.265, 2.777], [7.412, 7.224, 0.733], [1.754, 3.043, 5.716], [6.342, 2.014, 1.24], [3.755, 4.205, 4.468], [7.015, 9.917, 1.166], [5.809, 5.858, 4.785], [3.659, 3.348, 7.443], [6.038, 0.209, 6.489], [8.54, 8.316, 2.685], [0.6, 6.572, 2.148], [10.343, 1.706, 4.161], [5.956, 3.708, 3.201]], "Si": [[0.272, 10.46, 0.709], [7.53, 0.71, 6.895], [0.423, 6.279, 8.446], [6.769, 0.664, 2.028], [7.186, 8.419, 1.848], [2.188, 3.94, 4.37], [0.944, 1.498, 3.113], [1.967, 9.379, 2.913], [0.803, 6.769, 3.726], [4.506, 9.521, 8.991], [2.949, 3.925, 0.229], [4.256, 4.657, 8.238], [5.809, 3.537, 1.613], [0.361, 5.697, 0.828], [8.962, 8.358, 4.245], [5.385, 4.307, 4.587], [9.034, 0.729, 4.221], [4.55, 10.335, 6.177], [8.239, 5.947, 7.96], [2.746, 2.225, 6.781], [7.936, 5.648, 0.451], [4.856, 9.466, 3.258]]}}, "structure_relaxed_by_dft": {"cubic_cell_side_angstrom": 10.656, "positions_angstrom": {"Al": [[6.765, 3.534, 7.301], [6.607, 6.981, 5.759], [2.35, 1.086, 9.457], [3.235, 7.453, 8.039]], "La": [[10.193, 2.88, 7.18], [8.253, 8.99, 9.317]], "O": [[7.668, 8.138, 5.133], [3.562, 0.989, 6.144], [0.333, 1.168, 1.633], [8.102, 0.896, 2.897], [1.567, 4.617, 0.829], [1.775, 2.893, 3.183], [7.595, 2.067, 7.764], [8.3, 4.527, 7.152], [3.513, 9.321, 2.417], [5.975, 3.434, 5.779], [5.543, 0.274, 3.022], [1.56, 7.145, 7.794], [0.969, 9.313, 1.648], [9.599, 6.846, 7.909], [4.255, 3.855, 1.201], [1.364, 5.352, 4.33], [4.117, 6.083, 7.442], [3.87, 0.309, 9.202], [8.036, 5.669, 9.531], [6.088, 9.471, 9.177], [1.76, 8.092, 3.88], [2.563, 2.459, 10.441], [3.39, 4.865, 9.611], [9.555, 9.864, 4.443], [8.524, 10.299, 7.532], [7.045, 6.851, 7.408], [3.714, 8.218, 9.518], [4.542, 9.432, 4.854], [9.476, 9.999, 0.24], [0.385, 6.502, 10.076], [9.412, 5.248, 1.015], [0.358, 4.67, 8.09], [5.794, 4.288, 8.502], [4.113, 9.188, 7.309], [1.662, 1.701, 7.861], [1.147, 0.035, 10.025], [1.775, 0.193, 3.614], [8.279, 1.28, 5.513], [10.075, 7.182, 4.473], [6.825, 4.602, 0.949], [5.864, 8.28, 2.811], [7.384, 7.213, 0.764], [1.757, 3.059, 5.725], [6.326, 2.011, 1.235], [3.748, 4.217, 4.462], [6.99, 9.906, 1.17], [5.817, 5.862, 4.788], [3.665, 3.383, 7.442], [6.045, 0.204, 6.506], [8.533, 8.303, 2.691], [0.597, 6.587, 2.14], [10.329, 1.703, 4.129], [5.952, 3.712, 3.2]], "Si": [[0.278, 10.45, 0.677], [7.544, 0.701, 6.879], [0.412, 6.259, 8.452], [6.76, 0.66, 2.019], [7.174, 8.415, 1.859], [2.183, 3.938, 4.368], [0.936, 1.496, 3.089], [1.968, 9.383, 2.894], [0.81, 6.777, 3.717], [4.515, 9.52, 9.009], [2.934, 3.926, 0.21], [4.262, 4.686, 8.248], [5.793, 3.534, 1.609], [0.349, 5.694, 0.827], [8.972, 8.357, 4.242], [5.379, 4.312, 4.588], [9.028, 0.723, 4.199], [4.55, 10.344, 6.199], [8.238, 5.934, 7.966], [2.758, 2.253, 6.795], [7.924, 5.654, 0.471], [4.859, 9.484, 3.265]]}}, "run_times": ["a learned potential's quench at 7 K/ps in LAMMPS, 4 melts to a run, 4 runs (400 to 402 atoms): 3,209 to 4,196 s each on 4 vCPUs (AMD EPYC, Intel Xeon).", "a learned potential's quench of 6 small cells in LAMMPS (81 atoms): 225 s on 4 vCPUs (AMD EPYC).", "r²SCAN relaxation, 6 runs (81 atoms): 45 to 60 s each on 16 vCPUs (AMD EPYC, Intel Xeon).", "r²SCAN single point, 6 runs (81 atoms): 5 to 12 s each on 16 vCPUs (AMD EPYC, Intel Xeon).", "HSE06 single point, 6 runs (81 atoms): 14 to 34 s each on 16 vCPUs (AMD EPYC, Intel Xeon)."]}